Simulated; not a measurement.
{"title": "Diffusion of Ar through NbO-type WN, as an interstitial", "series": ["Ar in conducting nitrides, between the sites", "Light impurities in NbO-type WN, between the sites"], "method": "Plane-wave PAW DFT in VASP 6.6.1, in a neutral periodic cell of the ideal crystal, of fixed size, with no spin–orbit coupling. The supercells have no spin, though PBEsol tested the guest's main structures for a moment. The learned potentials PET-OMat-S 1.0 and PET-MAD-S 1.6 proposed structures and shaped the optimiser's steps, and give none of the values. r²SCAN relaxed them with quicker settings: a coarse 2×2×2 k-mesh, a smearing of 0.2 eV, a cutoff of 400 eV, and softer PAW datasets, some with fewer semicore shells. Those also gave the guest's force constants, by central differences with the host held still. Its final energies are single points at 500 eV, with the recommended or harder datasets, on a 5×5×5 mesh in the coarse mesh's density (Harris's energy), extrapolated from a smearing of 0.1 eV to none. For those each structure was given any symmetry that it had within 0.1 Å, and stretched to those datasets' lattice, which was relaxed at 800 eV. r²SCAN+rVV10, PBEsol and RPBE gave single points at those structures on the coarse mesh, stretched to each one's own lattice (for r²SCAN+rVV10 only to first order, by the pressure), and take r²SCAN's correction for the mesh and its force constants. Each relaxed its own gases and elements.", "search": "Between them the potentials found 61 forms and tried 266 paths. r²SCAN's runs on those that could matter numbered 51 for single points, 2 for relaxations and 1 for searches for saddles. Each new saddle that converged was followed down to its ends. Twenty random cases were searched again, harder and from another seed but with the same potentials. They gave no path that was over 0.02 eV (1%) lower. The guest may push out a host atom that stays near, but the crystal has no other defect. In a real film, grain boundaries are often much faster than the lattice.", "definitions": "A migration barrier is the highest saddle of the lowest path found on which the guest can travel without end in those directions, over its lowest form. Directions are on the conventional cell's three axes. The diffusivity is a lone interstitial's, from harmonic transition-state theory for each hop found, summed over the crystal's network of them. It counts only the guest's own vibrations, and leaves out the host's, tunnelling, recrossing, expansion, melting and changes of phase. The theory fails where a barrier is under a few kT, and an error of 0.1 eV is 0.75 decades at 400 °C. The activation energy and D₀ are those of the tangent to ln D against 1/kT. The permeability is the interstitials' steady flux times a film's thickness, with 1 bar of each named gas on one side and no guest on the other. It assumes a dilute solution, surfaces in equilibrium with the gases, and that no compound of the guest forms, so under a reactive gas it's only a coefficient, to be scaled down to the guest's real activity. A relaxation volume is the defect's swelling of the crystal at a fixed shape: the rise in the cell's pressure times its volume, over the bulk modulus for an even scaling of the perfect crystal. A free crystal's can differ much where the crystal is anisotropic or its atoms shift under pressure, and a small one even in sign. The strain energy is roughly what the even swelling would release, and hasn't been taken off.", "known_errors": "We found no sound measurement for this sort of guest and host, so these values are unchecked. In tests, a still finer mesh moved barriers by up to 0.04 eV (3%) in eight cases, harder datasets at 600 eV by up to 0.01 eV (1%) in six, and a self-consistent density by as much in five. The fine mesh's own correction can be 0.2 eV (about 10%), so the path that the coarse one chose may not be quite the lowest. The cell's size wasn't tested. Relaxation volumes come from the coarse mesh, and were up to 12% off for five interstitials, and probably about 20% for copper's vacancy, though one doubtful test gave 50%. A hop that seemed to lie well under the highest had only one single point, which can miss its top.", "doubts": ["Some of these results are doubtful; see the notes after them."], "host": {"name": "NbO-type WN", "structure": "NbO type, which is rock salt with ordered vacancies on a quarter of both sites", "space_group": "Pm-3m (221)", "r²SCAN lattice constants, Å": [4.107, 4.107, 4.107], "r²SCAN bulk modulus, under a uniform stretch with no relaxation, GPa": 372, "supercell": "96 sites, about 12 Å or more from their images", "formation energy, eV per atom": {"r²SCAN": -0.45, "r²SCAN+rVV10": -0.51, "PBEsol": -0.54, "RPBE": -0.23}, "r²SCAN mean Bader charges, e": {"W": 1.46, "N": -1.46}}, "traps": "In r²SCAN, the N vacancy binds this guest by 3.58 eV. In r²SCAN, the W vacancy binds this guest by 5.79 eV. That vacancy isn't a plain one: with the guest a host atom leaves its site. With vacancies in equilibrium, r²SCAN has at most about 10^-13 of the guests as interstitials at 400 °C. So a measured diffusivity would be that much lower, unless the guest moves faster with vacancies, which wasn't calculated. Such traps lower the effective diffusivity, but not the steady permeation by interstitials.", "values": {"migration barrier in all three dimensions, eV": {"static": {"r²SCAN": 3.89, "r²SCAN+rVV10": 3.77, "PBEsol": 3.34, "RPBE": 3.31}, "with zero-point energies": {"r²SCAN": 3.89, "r²SCAN+rVV10": 3.78, "PBEsol": 3.34, "RPBE": 3.32}}, "agreement": "r²SCAN, r²SCAN+rVV10, PBEsol and RPBE put the lowest static barrier from 3.31 to 3.89 eV, a spread of 15% of r²SCAN's value.", "diffusivity": {"log₁₀ D, with D in m²/s": {"100 °C": {"r²SCAN": -60.2, "r²SCAN+rVV10": -58.7, "PBEsol": -52.8, "RPBE": -52.5}, "400 °C": {"r²SCAN": -36.8, "r²SCAN+rVV10": -36.0, "PBEsol": -32.7, "RPBE": -32.5}, "800 °C": {"r²SCAN": -26.0, "r²SCAN+rVV10": -25.4, "PBEsol": -23.4, "RPBE": -23.3}}, "activation energy at 400 °C, eV": {"r²SCAN": 3.89, "r²SCAN+rVV10": 3.77, "PBEsol": 3.34, "RPBE": 3.31}, "log₁₀ D₀ at 400 °C, with D₀ in m²/s": {"r²SCAN": -7.7, "r²SCAN+rVV10": -7.7, "PBEsol": -7.7, "RPBE": -7.7}}, "log₁₀ of the permeability, in atoms m⁻¹ s⁻¹": {"under Ar": {"100 °C": {"r²SCAN": -161.6, "r²SCAN+rVV10": -158.1, "PBEsol": -150.5, "RPBE": -160.3}, "400 °C": {"r²SCAN": -82.8, "r²SCAN+rVV10": -80.9, "PBEsol": -76.7, "RPBE": -82.1}, "800 °C": {"r²SCAN": -46.3, "r²SCAN+rVV10": -45.1, "PBEsol": -42.5, "RPBE": -45.9}}}}, "the lowest form, in r²SCAN": {"form": "The guest is on a site of N, 0.24 Å from its centre. An atom of N (2.9 Å from the guest) lies off the sites, or shares one.", "guest's nearest atoms' distances, Å": {"W": [2.37, 2.37, 2.41, 2.41], "N": [2.73, 2.73, 2.74, 2.74, 2.9, 3.04, 3.04, 3.05, 3.05]}, "guest's Bader charge, e": -0.2, "guest's Bader volume, Å³": 13.7, "quanta of the guest's vibrations, meV": [11, 44, 48], "relaxation volume, Å³": 16.8, "strain energy of the fixed cell, eV": 0.29, "atoms around the guest (x y z from it, Å)": "W -0.21 -0.25 2.35; W 2.35 -0.25 -0.21; W -2.40 -0.24 0.03; W 0.03 -0.24 -2.40; N 2.06 1.79 -0.02; N -0.02 1.79 2.06; N -0.01 1.78 -2.09; N -2.09 1.78 -0.01; N 2.05 -0.23 2.05; N -0.02 -2.25 2.04; N 2.04 -2.25 -0.02; N -2.07 -2.25 -0.01; N -0.01 -2.25 -2.07; W -2.08 1.79 2.06; W 2.06 1.79 -2.08; W -2.08 1.79 -2.08; W 2.04 1.97 2.04"}, "the highest saddle for travel in all three dimensions, in r²SCAN": {"on a hop in which": "an atom of N moves 1.29 Å", "form": "The guest lies 1.47 Å from the nearest site, which is one of N. Site with no atom of its own within 0.7 Å: N (1.5 Å from the guest). An atom of N (2.3 Å from the guest) lies off the sites, or shares one.", "guest's nearest atoms' distances, Å": {"N": [2.29, 2.3, 2.3, 2.4, 2.4, 2.62], "W": [2.56, 2.56, 2.74, 2.74, 2.92]}, "guest's Bader charge, e": -0.14, "guest's Bader volume, Å³": 11.9, "quanta of the guest's vibrations, meV": [36, 46, 50], "relaxation volume, Å³": 13.8, "strain energy of the fixed cell, eV": 0.2, "atoms around the guest (x y z from it, Å)": "N -0.57 -0.57 -2.15; N 2.21 -0.12 0.64; N -0.12 2.21 0.64; N -2.32 -0.11 0.61; N -0.11 -2.32 0.61; W 2.10 -0.13 -1.45; W -0.13 2.10 -1.45; N -0.11 -0.11 2.61; W -2.33 -0.09 -1.44; W -0.09 -2.33 -1.44; W 2.02 2.02 0.59; W -2.23 2.02 0.58; W 2.02 -2.23 0.58; W -2.21 -2.21 0.60; W 1.98 -0.11 2.62; W -0.11 1.98 2.62; W -2.18 -0.11 2.63; W -0.11 -2.18 2.63"}, "path": {"about": "These hops can be repeated without end, with any steps between forms that differ by under 0.35 Å, which are taken to have no barrier and aren't listed. Energies here are r²SCAN's with the quicker settings, which can be 0.1 eV or more off, over form A, which is the lowest. A form with no energy wasn't fully relaxed in DFT, and its shape may be a learned potential's. A is in none of these hops, so the barrier includes their forms' height over it, and reaching them from A may cost more.", "forms": {"A": {"energy, eV": 0.0, "form": "The guest is on a site of N, 0.24 Å from its centre. An atom of N (2.9 Å from the guest) lies off the sites, or shares one.", "guest's nearest atoms' distances, Å": {"W": [2.37, 2.37, 2.41, 2.41], "N": [2.73, 2.73, 2.74, 2.74, 2.9, 3.04, 3.04, 3.05, 3.05]}}, "B": {"energy, eV": null, "form": "The guest is on a site of N, 0.04 Å from its centre. An atom of N (2.9 Å from the guest) lies off the sites, or shares one.", "guest's nearest atoms' distances, Å": {"W": [2.37, 2.37, 2.38, 2.39], "N": [2.88, 2.89, 2.89, 2.89, 2.9, 2.92, 2.93, 2.93, 2.94]}}, "C": {"energy, eV": null, "form": "The guest lies 1.11 Å from the nearest site, which is one of N. Site with no atom of its own within 0.7 Å: N (1.1 Å from the guest). An atom of N (2.4 Å from the guest) lies off the sites, or shares one.", "guest's nearest atoms' distances, Å": {"N": [2.4, 2.41, 2.41, 2.51, 2.51, 2.95], "W": [2.48, 2.5, 2.54, 2.55, 3.01]}}, "D": {"energy, eV": null, "form": "The guest lies 1.99 Å from the nearest site, which is one of N.", "guest's nearest atoms' distances, Å": {"N": [2.32, 2.33, 2.34, 2.35, 2.36, 2.36], "W": [2.87, 2.88, 2.9, 2.91, 2.92, 2.93, 2.96, 2.96, 2.98, 2.98, 3.0, 3.01]}}}, "hops": [{"from": "B", "to": "C", "top, eV": null, "note": "No saddle was shown to join these forms. The path is a learned potential's or a straight one, which DFT checked only by single points."}, {"from": "C", "to": "D", "in which": "an atom of N moves 1.29 Å", "top, eV": 3.86}, {"from": "D", "to": "C", "in which": "an atom of N moves 1.29 Å", "top, eV": 3.86}, {"from": "C", "to": "B", "top, eV": null, "note": "No saddle was shown to join these forms. The path is a learned potential's or a straight one, which DFT checked only by single points."}]}, "notes_on_the_results": {"doubts": ["This crystal has empty places, and in the lowest interstitial at least one of its atoms has left its own site, which may take a high barrier. By the quicker settings, the guest in the undisturbed crystal lies about 2.8 eV higher, and would have a higher solution energy, a stronger binding to vacancies and perhaps a lower barrier, by up to that much.", "The fixed cell holds 0.29 eV of strain with the lowest interstitial, and in a larger one its energy would probably be lower by half of that or more.", "At a limiting saddle it's mostly the host's atoms that move, so its prefactor assumes a quantum of 20 meV for them.", "So high a barrier has many rival paths, and may be too high."]}, "run_times": ["a perfect crystal, relaxed in r²SCAN in VASP, 3 runs (1 to 6 atoms): 75 to 415 s each on 32 vCPUs (AMD EPYC).", "a perfect crystal, relaxed in PBEsol in VASP, 2 runs (1 to 6 atoms): 55 to 109 s each on 32 vCPUs (AMD EPYC).", "a perfect crystal, relaxed in RPBE in VASP, 2 runs (1 to 6 atoms): 168 to 188 s each on 32 vCPUs (AMD EPYC).", "a perfect crystal, relaxed in r²SCAN+rVV10 in VASP, 2 runs (1 to 6 atoms): 73 to 269 s each on 32 vCPUs (AMD EPYC).", "a reference gas, relaxed in r²SCAN in VASP, with its vibrations, 2 runs (1 to 2 atoms): 55 to 351 s each on 16 vCPUs (AMD EPYC).", "a reference gas, relaxed in PBEsol in VASP, with its vibrations, 2 runs (1 to 2 atoms): 25 to 131 s each on 16 vCPUs (AMD EPYC, Intel Xeon).", "a reference gas, relaxed in RPBE in VASP, with its vibrations, 2 runs (1 to 2 atoms): 31 to 185 s each on 16 vCPUs (AMD EPYC).", "a reference gas, relaxed in r²SCAN+rVV10 in VASP, with its vibrations, 2 runs (1 to 2 atoms): 80 to 1,448 s each on 16 vCPUs (AMD EPYC, Intel Xeon).", "single points in r²SCAN and r²SCAN+rVV10 in VASP, with Bader charges by critic2, and r²SCAN's levels on the fine mesh, 3 runs (96 to 97 atoms): 2,081 to 8,039 s each on 32 vCPUs (AMD EPYC, Intel Xeon).", "a PBEsol single point in VASP, on the coarse mesh, 3 runs (96 to 97 atoms): 477 to 833 s each on 16 vCPUs (AMD EPYC).", "a RPBE single point in VASP, on the coarse mesh, 3 runs (96 to 97 atoms): 777 to 860 s each on 16 vCPUs (AMD EPYC, Intel Xeon).", "a search for forms and paths with the learned potential PET-OMat-S 1.0, which only proposes structures (97 atoms): 1,254 s on 8 vCPUs (Intel Xeon).", "a search for forms and paths with the learned potential PET-MAD-S 1.6, which only proposes structures (97 atoms): 3,366 s on 8 vCPUs (Intel Xeon).", "the choice of the next runs, with any further paths from the learned potential PET-OMat-S 1.0, 6 runs: 7 to 254 s each on 4 vCPUs (AMD EPYC, Intel Xeon).", "a r²SCAN single point in VASP, to screen a proposed structure, 51 runs (97 atoms): 445 to 1,771 s each on 16 vCPUs (AMD EPYC, Intel Xeon).", "a r²SCAN relaxation in VASP, with the guest's force constants, 2 runs (97 atoms): 2,360 to 4,454 s each on 32 vCPUs (AMD EPYC).", "a r²SCAN search for a saddle in VASP, with the guest's force constants and a descent to its ends (97 atoms): 2,932 s on 32 vCPUs (AMD EPYC).", "PBEsol single points in VASP, with and without spin, 2 runs (97 atoms): 1,423 to 1,496 s each on 16 vCPUs (AMD EPYC, Intel Xeon)."]}